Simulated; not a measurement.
{"material": "Cmcm CaSO₄(100) on F-43m HfPdSn(110)", "family": "junctions of semiconductors and insulators", "design": {"substrate": "HfPdSn", "film": "CaSO4", "fit": 1}, "method": "One abrupt interface between two stoichiometric slabs in vacuum, at 0 K, with the film strained to the substrate. Indices are on the axes of each space group's standard setting. Each crystal was relaxed beforehand in r²SCAN+rVV10 in VASP. The learned potential PET-MAD ranked its faces and endings, and with D3 chose the arrangement, and but for magnetic metals and some other magnets set the film's thinning and inner displacements and each slab's far face, which DFT holds as they are. r²SCAN+rVV10 in our DFT code (PAW, 480 eV, dipole correction) relaxed up to 6 Å on each side of the interface, and the same atoms of each slab alone, for up to three pairs of endings. The values are those of the pair with the highest work of separation less the cost of its two cuts, which is the potential's less what the bare slabs gain in DFT. Band edges are those of the unstrained bulk crystals in HSE06, plus any spin–orbit shift from r²SCAN in VASP, lined up by the atoms' potentials in each slab's middle, and followed to the interface along any field there.", "check_against_measurements": {"summary": "The valence offsets were compared with published measurements on 103 pairs, whatever face was measured, and the conduction offsets on 40, many of them derived from measured gaps. They were 0.91 and 0.93 eV off (root mean square). Half of the valence offsets were within 0.38 eV, but 19 missed by over 1 eV, and the worst by 3.9 eV. Sorted afterwards, those with a face that is said to be made neutral by a partly filled plane, or with a warning of a field, did no better than predicting no change, and those with a gap of over 6 eV were about 1.2 eV off. The work and the dipole are unchecked. About a fifth of the library was added after this comparison: most of its magnets, ordered alloys and semimetals, every crystal of over 24 atoms, and those with Pr, Nd or a noble gas.", "properties": {"valence offset": {"bar": "missed, with a mean error in a change of 0.92 eV, against a bar of 0.35 and 1.76 for predicting no change", "least_change_taken_as_resolved": "0.95 eV"}, "conduction offset": {"bar": "missed, with a mean error in a change of 0.70 eV, against a bar of 0.35 and 1.42 for predicting no change", "least_change_taken_as_resolved": "0.95 eV"}}}, "known_limit": "Our DFT code often warns that a k-mesh, which is shifted off Γ, lacks the crystal's symmetry. For 107 bulk crystals with that warning, the HSE06 gaps were within 0.1 eV of VASP's. Its effect on the slabs is untested.", "warnings": ["Nothing tests how far the two crystals would react in time, or whether this interface could be grown. Other faces, endings or oxygen contents can give very different values."], "substrate": {"formula": "HfPdSn", "space_group": "F-43m", "lattice_lengths_A": [6.301, 6.301, 6.301], "face": "(110)", "cells_in_the_ending": 1, "outer_planes_before_relaxing": "HfPdSn, HfPdSn at 2.2 Å", "on_the_relaxed_bare_face": "each element's outermost atom lies at a depth of 0.0 Å for Sn, 0.3 Å for Pd and 0.3 Å for Hf", "hse06_gap_eV": 0.58, "r2scan_rvv10_gap_without_spin_orbit_coupling_eV": 0.48, "spin_orbit_coupling_included": true, "bare_ionisation_energy_eV": 4.68, "bare_electron_affinity_eV": 4.09}, "film": {"formula": "CaSO4", "space_group": "Cmcm", "lattice_lengths_A": [6.945, 6.18, 6.971], "face": "(100)", "cells_in_the_ending": 1, "outer_planes_before_relaxing": "O₂, Ca₂S₂O₄ at 1.2 Å, O₂ at 2.4 Å", "on_the_relaxed_bare_face": "each element's outermost atom lies at a depth of 0.0 Å for O, 1.1 Å for S and 1.2 Å for Ca", "note": "The lattice lengths are the unstrained crystal's, and the bare levels the strained film's.", "hse06_gap_eV": 8.22, "r2scan_rvv10_gap_without_spin_orbit_coupling_eV": 6.95, "spin_orbit_coupling_included": false, "bare_ionisation_energy_eV": 8.86, "bare_electron_affinity_eV": 0.64}, "fit": "2 cells of CaSO₄(100) on 3 of HfPdSn(110), with [010] along [001], in 84.2 Å² and 234 atoms; the film is strained by +2.0% and −4.1% in the plane and +0.2% along its normal", "values": {"valence_offset_eV": -4.79, "conduction_offset_eV": 2.85, "work_of_separation_J_per_m2": 1.17, "shortest_distance_across_A": 2.15, "interface_dipole_eV": -0.6, "alignment": "straddling (type I), with the lower conduction edge in HfPdSn and the higher valence edge in HfPdSn"}, "standard_errors": {}, "definitions": {"valence_offset_eV": "The film's valence edge less the substrate's.", "conduction_offset_eV": "The film's conduction edge less the substrate's.", "work_of_separation_J_per_m2": "The energy to part the interface into two relaxed slabs, with the film still strained.", "shortest_distance_across_A": "The shortest distance between an atom of the substrate and one of the film.", "interface_dipole_eV": "How far joining raises the film's levels against the substrate's, from where a common vacuum level puts them."}, "search": ["the learned potential PET-MAD, with D3's dispersion, relaxed 32 placings, and has a work of separation of 1.38 J/m² for this one", "HfPdSn ends, before relaxing and in one cell of its face, in HfPdSn, HfPdSn at 2.2 Å", "CaSO₄ ends, before relaxing and in one cell of its face, in O₂, Ca₂S₂O₄ at 1.2 Å, O₂ at 2.4 Å"], "other_endings": [], "bonding": "shortest distance across 2.15 Å (O–Hf, the film's atom first); contacts within 1.17 times their covalent radii and 0.7 Å of both atoms' shortest: O–Hf 4.7 per nm² at 2.15–2.39 Å, Ca–Sn 4.7 per nm² at 3.24–3.49 Å, Ca–Pd 1.2 per nm² at 3.29 Å", "structure": {"cell_A": [[0.0, 6.301, 0.0], [-13.367, 0.0, 0.0], [0.0, 0.0, 56.0]], "symbols": "Hf Pd Sn Hf Pd Sn Hf Pd Sn Hf Pd Sn Hf Pd Sn Hf Pd Sn Hf Pd Sn Hf Pd Sn Hf Pd Sn Hf Pd Sn Hf Pd Sn Hf Pd Sn Hf Pd Sn Hf Pd Sn Hf Pd Sn Hf Pd Sn Hf Pd Sn Hf Pd Sn Hf Pd Sn Hf Pd Sn Hf Pd Sn Hf Pd Sn Hf Pd Sn Hf Pd Sn Hf Pd Sn Hf Pd Sn Hf Pd Sn Hf Pd Sn Hf Pd Sn Hf Pd Sn O O Ca Ca S S O O O O O O O O Ca Ca S S O O O O O O O O Ca Ca S S O O O O O O O O Ca Ca S S O O O O O O O O Ca Ca S S O O O O O O O O Ca Ca S S O O O O O O O O Ca Ca S S O O O O O O O O Ca Ca S S O O O O O O O O Ca Ca S S O O O O O O O O Ca Ca S S O O O O O O O O Ca Ca S S O O O O O O O O Ca Ca S S O O O O O O", "substrate_atoms": 90, "positions_from_the_learned_potential_A": [[-6.68, 3.12, 7.32], [-4.45, 1.55, 7.29], [-6.68, 6.2, 7.01], [-8.91, 0.0, 9.39], [-6.68, 4.73, 9.47], [-8.91, 3.16, 9.44], [-6.68, 3.15, 11.67], [-8.91, 1.58, 11.67], [-6.68, 0.0, 11.67], [-4.46, 0.0, 13.9], [-6.68, 4.73, 13.9], [-8.91, 3.15, 13.9], [-6.68, 3.15, 16.12], [-8.91, 1.58, 16.12], [-6.68, 0.0, 16.12], [-8.91, 0.0, 18.35], [-6.68, 4.73, 18.35], [-4.46, 3.15, 18.35], [-6.68, 3.15, 20.58], [-4.46, 1.58, 20.58], [-6.68, 0.0, 20.58], [-8.91, 0.01, 22.82], [-6.7, 4.73, 22.82], [-8.91, 3.14, 22.82], [-6.67, 3.15, 25.07], [-8.91, 1.58, 25.07], [-6.7, 0.03, 25.06], [-8.9, 0.06, 27.44], [-6.67, 4.68, 27.15], [-8.91, 3.11, 27.37], [-2.22, 3.12, 7.32], [-13.37, 1.55, 7.29], [-2.23, 6.2, 7.01], [-4.45, 0.0, 9.39], [-2.23, 4.73, 9.47], [-4.46, 3.16, 9.44], [-2.23, 3.15, 11.67], [-4.46, 1.58, 11.67], [-2.23, 0.0, 11.67], [-0.0, 0.0, 13.9], [-2.23, 4.73, 13.9], [-4.46, 3.15, 13.9], [-2.23, 3.15, 16.12], [-4.46, 1.58, 16.12], [-2.23, 0.0, 16.12], [-4.46, 0.0, 18.35], [-2.23, 4.73, 18.35], [-0.0, 3.15, 18.35], [-2.23, 3.15, 20.58], [-0.0, 1.58, 20.58], [-2.23, 0.0, 20.58], [-4.47, 6.29, 22.79], [-2.23, 4.73, 22.79], [-4.47, 3.16, 22.79], [-2.24, 3.13, 24.99], [-4.47, 1.56, 24.98], [-2.24, 0.03, 24.99], [-4.41, 6.24, 27.23], [-2.23, 4.64, 27.06], [-4.44, 3.04, 27.31], [-11.13, 3.12, 7.32], [-8.91, 1.55, 7.29], [-11.14, 6.2, 7.01], [-13.36, 0.0, 9.39], [-11.14, 4.73, 9.47], [-0.0, 3.16, 9.44], [-11.14, 3.15, 11.67], [0.0, 1.58, 11.67], [-11.14, 0.0, 11.67], [-8.91, 0.0, 13.9], [-11.14, 4.73, 13.9], [0.0, 3.15, 13.9], [-11.14, 3.15, 16.12], [0.0, 1.58, 16.12], [-11.14, 0.0, 16.12], [0.0, 0.0, 18.35], [-11.14, 4.73, 18.35], [-8.91, 3.15, 18.35], [-11.14, 3.15, 20.58], [-8.91, 1.58, 20.58], [-11.14, 0.0, 20.58], [-13.35, 6.29, 22.79], [-11.13, 4.74, 22.82], [-13.36, 3.16, 22.78], [-11.13, 3.16, 25.05], [-0.0, 1.57, 24.97], [-11.12, 0.05, 25.06], [-0.04, 6.25, 27.2], [-11.14, 4.69, 27.13], [-13.36, 3.06, 27.28], [-10.53, 3.28, 48.99], [-0.5, 3.16, 48.99], [-0.5, 1.03, 47.74], [-10.52, 5.41, 47.73], [-0.5, 4.15, 47.93], [-10.52, 2.3, 47.93], [-11.68, 1.36, 47.99], [-12.71, 5.09, 47.99], [-1.65, 5.09, 48.01], [-9.37, 1.36, 48.0], [-0.51, 3.42, 46.63], [-10.52, 3.03, 46.63], [-10.52, 0.03, 45.54], [-0.52, 0.12, 45.54], [-0.51, 4.1, 44.36], [-10.53, 2.36, 44.36], [-0.51, 0.98, 44.34], [-10.53, 5.47, 44.34], [-11.7, 4.57, 44.36], [-12.71, 1.89, 44.36], [-1.67, 1.89, 44.34], [-9.36, 4.56, 44.34], [-0.49, 0.12, 43.15], [-10.54, 0.03, 43.15], [-10.54, 3.18, 42.05], [-0.5, 3.27, 42.05], [-0.5, 0.95, 40.86], [-10.53, 5.5, 40.86], [-0.5, 4.14, 40.86], [-10.53, 2.31, 40.86], [-11.7, 1.42, 40.86], [-12.7, 5.04, 40.86], [-1.67, 5.06, 40.86], [-9.37, 1.4, 40.86], [-0.49, 3.27, 39.67], [-10.54, 3.18, 39.67], [-10.54, 0.03, 38.57], [-0.5, 0.12, 38.57], [-0.5, 4.1, 37.38], [-10.53, 2.35, 37.38], [-0.5, 0.99, 37.38], [-10.53, 5.46, 37.38], [-11.7, 4.57, 37.38], [-12.7, 1.89, 37.38], [-1.67, 1.91, 37.38], [-9.37, 4.55, 37.38], [-0.49, 0.12, 36.19], [-10.54, 0.03, 36.19], [-10.54, 3.18, 35.09], [-0.5, 3.27, 35.09], [-0.51, 0.94, 34.01], [-10.53, 5.51, 34.0], [-0.52, 4.13, 33.89], [-10.55, 2.33, 33.89], [-11.71, 1.41, 33.88], [-12.71, 5.02, 33.83], [-1.68, 5.03, 33.88], [-9.37, 1.43, 33.85], [-0.55, 3.25, 32.69], [-10.57, 3.2, 32.69], [-10.64, 0.1, 31.58], [-0.58, 0.12, 31.63], [-0.51, 4.1, 30.5], [-10.55, 2.42, 30.42], [-0.51, 1.0, 30.46], [-10.51, 5.51, 30.44], [-11.68, 4.63, 30.27], [-12.73, 1.91, 30.5], [-1.7, 1.84, 30.3], [-9.36, 4.6, 30.57], [-0.39, 0.07, 29.28], [-10.34, 0.09, 29.22], [-3.85, 3.28, 48.99], [-7.18, 3.16, 48.99], [-7.18, 1.03, 47.74], [-3.84, 5.41, 47.73], [-7.18, 4.15, 47.93], [-3.84, 2.3, 47.93], [-5.0, 1.36, 47.99], [-6.03, 5.09, 47.99], [-8.34, 5.09, 48.01], [-2.69, 1.36, 48.0], [-7.19, 3.42, 46.63], [-3.83, 3.03, 46.63], [-3.84, 0.03, 45.54], [-7.2, 0.12, 45.54], [-7.19, 4.1, 44.36], [-3.85, 2.36, 44.36], [-7.19, 0.98, 44.34], [-3.85, 5.47, 44.34], [-5.01, 4.57, 44.36], [-6.02, 1.89, 44.36], [-8.35, 1.89, 44.34], [-2.68, 4.56, 44.34], [-7.18, 0.12, 43.15], [-3.86, 0.03, 43.15], [-3.86, 3.18, 42.05], [-7.18, 3.27, 42.05], [-7.19, 0.95, 40.86], [-3.85, 5.5, 40.86], [-7.19, 4.14, 40.86], [-3.85, 2.31, 40.86], [-5.02, 1.42, 40.86], [-6.02, 5.04, 40.86], [-8.35, 5.06, 40.86], [-2.68, 1.4, 40.86], [-7.18, 3.27, 39.67], [-3.86, 3.18, 39.67], [-3.86, 0.03, 38.57], [-7.18, 0.12, 38.57], [-7.19, 4.1, 37.38], [-3.85, 2.35, 37.38], [-7.19, 0.99, 37.38], [-3.85, 5.46, 37.38], [-5.02, 4.57, 37.38], [-6.02, 1.89, 37.38], [-8.35, 1.91, 37.38], [-2.68, 4.55, 37.38], [-7.18, 0.12, 36.19], [-3.86, 0.03, 36.19], [-3.86, 3.18, 35.09], [-7.18, 3.27, 35.09], [-7.19, 0.94, 33.99], [-3.85, 5.51, 34.03], [-7.17, 4.13, 33.89], [-3.84, 2.32, 33.9], [-5.02, 1.43, 33.85], [-6.02, 5.05, 33.89], [-8.36, 5.02, 33.84], [-2.68, 1.41, 33.9], [-7.13, 3.25, 32.69], [-3.81, 3.19, 32.7], [-3.83, 0.0, 31.65], [-7.07, 0.03, 31.54], [-7.21, 4.03, 30.44], [-3.91, 2.29, 30.53], [-7.29, 0.96, 30.44], [-3.89, 5.41, 30.5], [-5.03, 4.49, 30.54], [-6.12, 1.83, 30.2], [-8.41, 1.87, 30.69], [-2.69, 4.58, 30.35], [-7.55, 0.12, 29.21], [-4.03, 0.03, 29.31]], "relaxed_positions_A": [[-6.68, 3.12, 7.32], [-4.45, 1.55, 7.29], [-6.68, 6.2, 7.01], [-8.91, 0.0, 9.39], [-6.68, 4.73, 9.47], [-8.91, 3.16, 9.44], [-6.68, 3.15, 11.67], [-8.91, 1.58, 11.67], [-6.68, 0.0, 11.67], [-4.46, 0.0, 13.9], [-6.68, 4.73, 13.9], [-8.91, 3.15, 13.9], [-6.68, 3.15, 16.12], [-8.91, 1.58, 16.12], [-6.68, 0.0, 16.12], [-8.91, 0.0, 18.35], [-6.68, 4.73, 18.35], [-4.46, 3.15, 18.35], [-6.68, 3.15, 20.58], [-4.46, 1.58, 20.58], [-6.68, 0.0, 20.58], [-8.91, 0.01, 22.83], [-6.69, 4.73, 22.82], [-8.91, 3.14, 22.83], [-6.67, 3.17, 25.09], [-8.9, 1.57, 25.08], [-6.7, 0.04, 25.04], [-8.91, 0.02, 27.39], [-6.68, 4.72, 27.16], [-8.92, 3.09, 27.39], [-2.22, 3.12, 7.32], [-13.37, 1.55, 7.29], [-2.23, 6.2, 7.01], [-4.45, 0.0, 9.39], [-2.23, 4.73, 9.47], [-4.46, 3.16, 9.44], [-2.23, 3.15, 11.67], [-4.46, 1.58, 11.67], [-2.23, 0.0, 11.67], [0.0, 0.0, 13.9], [-2.23, 4.73, 13.9], [-4.46, 3.15, 13.9], [-2.23, 3.15, 16.12], [-4.46, 1.58, 16.12], [-2.23, 0.0, 16.12], [-4.46, 0.0, 18.35], [-2.23, 4.73, 18.35], [0.0, 3.15, 18.35], [-2.23, 3.15, 20.58], [0.0, 1.58, 20.58], [-2.23, 0.0, 20.58], [-4.46, 6.29, 22.8], [-2.23, 4.73, 22.8], [-4.46, 3.15, 22.8], [-2.23, 3.16, 25.02], [-4.45, 1.55, 24.99], [-2.22, 0.04, 24.99], [-4.42, 6.22, 27.18], [-2.21, 4.7, 27.1], [-4.44, 3.04, 27.31], [-11.13, 3.12, 7.32], [-8.91, 1.55, 7.29], [-11.14, 6.2, 7.01], [-13.36, 0.0, 9.39], [-11.14, 4.73, 9.47], [0.0, 3.16, 9.44], [-11.14, 3.15, 11.67], [0.0, 1.58, 11.67], [-11.14, 0.0, 11.67], [-8.91, 0.0, 13.9], [-11.14, 4.73, 13.9], [0.0, 3.15, 13.9], [-11.14, 3.15, 16.12], [0.0, 1.58, 16.12], [-11.14, 0.0, 16.12], [0.0, 0.0, 18.35], [-11.14, 4.73, 18.35], [-8.91, 3.15, 18.35], [-11.14, 3.15, 20.58], [-8.91, 1.58, 20.58], [-11.14, 0.0, 20.58], [-13.36, 6.3, 22.8], [-11.13, 4.74, 22.82], [-13.36, 3.16, 22.79], [-11.14, 3.18, 25.07], [0.0, 1.56, 24.99], [-11.11, 0.06, 25.04], [-0.01, 6.26, 27.18], [-11.12, 4.75, 27.14], [-13.34, 3.07, 27.3], [-10.55, 3.23, 48.99], [-0.51, 3.11, 48.99], [-0.52, 0.98, 47.74], [-10.54, 5.36, 47.73], [-0.52, 4.1, 47.93], [-10.54, 2.24, 47.93], [-11.7, 1.31, 47.99], [-12.73, 5.03, 47.99], [-1.67, 5.04, 48.01], [-9.39, 1.3, 48.0], [-0.53, 3.37, 46.63], [-10.53, 2.98, 46.63], [-10.54, -0.02, 45.54], [-0.53, 0.06, 45.54], [-0.52, 4.04, 44.36], [-10.55, 2.3, 44.36], [-0.52, 0.93, 44.35], [-10.55, 5.41, 44.35], [-11.71, 4.51, 44.36], [-12.72, 1.83, 44.37], [-1.69, 1.83, 44.35], [-9.38, 4.51, 44.34], [-0.51, 0.07, 43.16], [-10.55, -0.02, 43.16], [-10.56, 3.13, 42.05], [-0.51, 3.22, 42.05], [-0.52, 0.9, 40.86], [-10.55, 5.45, 40.86], [-0.52, 4.09, 40.86], [-10.55, 2.26, 40.86], [-11.71, 1.36, 40.86], [-12.72, 4.99, 40.86], [-1.68, 5.0, 40.86], [-9.38, 1.35, 40.86], [-0.51, 3.22, 39.67], [-10.55, 3.13, 39.68], [-10.56, -0.02, 38.57], [-0.51, 0.07, 38.57], [-0.52, 4.05, 37.38], [-10.55, 2.3, 37.38], [-0.52, 0.94, 37.38], [-10.55, 5.41, 37.38], [-11.71, 4.51, 37.38], [-12.72, 1.83, 37.38], [-1.68, 1.85, 37.38], [-9.38, 4.5, 37.38], [-0.51, 0.07, 36.19], [-10.55, -0.02, 36.2], [-10.56, 3.13, 35.09], [-0.51, 3.22, 35.09], [-0.52, 0.9, 33.93], [-10.55, 5.44, 33.92], [-0.54, 4.09, 33.9], [-10.57, 2.26, 33.89], [-11.72, 1.34, 33.93], [-12.73, 4.99, 33.88], [-1.7, 5.0, 33.94], [-9.39, 1.37, 33.89], [-0.57, 3.23, 32.7], [-10.6, 3.12, 32.69], [-10.65, -0.0, 31.66], [-0.62, 0.03, 31.65], [-0.52, 4.02, 30.4], [-10.56, 2.37, 30.18], [-0.51, 0.92, 30.49], [-10.52, 5.44, 30.49], [-11.7, 4.56, 30.32], [-12.72, 1.82, 30.61], [-1.69, 1.79, 30.35], [-9.38, 4.52, 30.61], [-0.38, 0.01, 29.3], [-10.36, 0.04, 29.3], [-3.86, 3.23, 48.99], [-7.2, 3.11, 48.99], [-7.2, 0.98, 47.74], [-3.86, 5.36, 47.73], [-7.2, 4.1, 47.93], [-3.86, 2.24, 47.93], [-5.01, 1.31, 47.99], [-6.04, 5.03, 47.99], [-8.35, 5.04, 48.01], [-2.7, 1.3, 48.0], [-7.21, 3.37, 46.63], [-3.85, 2.98, 46.63], [-3.85, -0.02, 45.54], [-7.22, 0.06, 45.54], [-7.21, 4.04, 44.36], [-3.86, 2.3, 44.36], [-7.2, 0.93, 44.35], [-3.86, 5.41, 44.35], [-5.03, 4.51, 44.36], [-6.04, 1.83, 44.37], [-8.37, 1.83, 44.35], [-2.7, 4.51, 44.34], [-7.19, 0.07, 43.16], [-3.87, -0.02, 43.16], [-3.88, 3.13, 42.05], [-7.2, 3.22, 42.05], [-7.2, 0.9, 40.86], [-3.86, 5.45, 40.86], [-7.2, 4.09, 40.86], [-3.87, 2.26, 40.86], [-5.03, 1.36, 40.86], [-6.04, 4.99, 40.86], [-8.37, 5.0, 40.86], [-2.7, 1.35, 40.86], [-7.19, 3.22, 39.67], [-3.87, 3.13, 39.68], [-3.88, -0.02, 38.57], [-7.2, 0.07, 38.57], [-7.2, 4.05, 37.38], [-3.86, 2.3, 37.38], [-7.2, 0.94, 37.38], [-3.87, 5.41, 37.38], [-5.03, 4.51, 37.38], [-6.04, 1.83, 37.38], [-8.37, 1.85, 37.38], [-2.7, 4.5, 37.38], [-7.19, 0.07, 36.19], [-3.87, -0.02, 36.2], [-3.88, 3.13, 35.09], [-7.2, 3.22, 35.09], [-7.22, 0.9, 33.9], [-3.87, 5.45, 33.94], [-7.19, 4.09, 33.9], [-3.86, 2.25, 33.9], [-5.03, 1.35, 33.89], [-6.04, 5.01, 33.94], [-8.37, 4.98, 33.88], [-2.7, 1.34, 33.93], [-7.14, 3.23, 32.7], [-3.84, 3.11, 32.7], [-3.85, -0.04, 31.66], [-7.1, -0.01, 31.61], [-7.24, 3.98, 30.32], [-3.93, 2.23, 30.4], [-7.32, 0.9, 30.48], [-3.92, 5.36, 30.49], [-5.06, 4.44, 30.57], [-6.16, 1.79, 30.27], [-8.46, 1.8, 30.75], [-2.72, 4.52, 30.37], [-7.56, 0.05, 29.28], [-4.05, -0.02, 29.31]], "largest_force_eV_per_A": 0.078}, "run_times": ["structure search with the learned potential PET-MAD and D3 (234 atoms): 526 s on 16 vCPUs (Intel Xeon).", "r²SCAN+rVV10 potentials and edges of a bulk crystal in our DFT code, 2 runs (3 to 12 atoms): 5 to 12 s each on 16 vCPUs (AMD EPYC, Intel Xeon).", "HSE06 band edges of a bulk crystal in our DFT code, 2 runs (3 to 12 atoms): 8 s each on 16 vCPUs (AMD EPYC).", "r²SCAN+rVV10 relaxation of a slab in our DFT code, 4 runs (90 to 234 atoms): 249 to 3,784 s each on 16 vCPUs (AMD EPYC, Intel Xeon).", "r²SCAN+rVV10 single point of a slab in our DFT code, 3 runs (90 to 234 atoms): 85 to 720 s each on 16 vCPUs (AMD EPYC, Intel Xeon)."]}